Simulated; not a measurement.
{"formula": "Cs4Pa3Si4O17", "space_group": "C2/m", "property": "Bader charges", "method": {"name": "r²SCAN, with Bader's analysis of the density", "program": "our DFT code", "known_error": "In our tests on over 100 crystals, our DFT code's and VASP's mean charges of an element differed by 0.01 e in the median, and by about 0.3 e at most, in perchlorates, where our DFT code's match a calculation with all the electrons."}, "notes": ["Sites are numbered by element in the order of the structure's list, and are given only where an element's atoms differ by 0.05 e or more.", "A Bader charge is not an oxidation state: in a salt it's usually smaller, and in an alloy it also counts how the atoms share the space.", "Our own script averages the atoms' charges, and gives any maximum of the density on a bond between two like atoms of a non-metal or metalloid to those atoms.", "Electrons between the atoms, as in an electride, count as an atom's unless the density has a maximum there.", "The values leave out spin–orbit coupling.", "The remaining notes are on the crystal's structure and ground state.", "Few compounds of Pa have been made, so a missing competing phase is likelier than usual.", "A partly filled 5f shell has several states in r²SCAN, and a calculation can end in one that is up to 0.1 eV per atom above the lowest, with another gap and another ranking of the magnetic orders.", "r²SCAN can give a metal moments that are too large, or that the real one lacks, and can choose the wrong order."], "caution": "The crystal's structure or ground state is in some doubt; see the notes after the results.", "structure": {"cell": {"a": 11.699, "b": 7.594, "c": 11.998, "beta": 107.54}, "sites": [["Cs", "4i", 0.3171, 0, 0.4823], ["Cs", "4i", 0.3503, 0, 0.0782], ["Pa", "2a", 0, 0, 0], ["Pa", "4i", 0.0508, 0, 0.6873], ["Si", "8j", 0.1602, 0.2947, 0.2335], ["O", "2c", 0, 0, 0.5], ["O", "4i", 0.0954, 0, 0.8772], ["O", "4i", 0.3863, 0, 0.7857], ["O", "8j", 0.091, 0.2024, 0.3172], ["O", "8j", 0.1239, 0.204, 0.105], ["O", "8j", 0.1959, 0.2046, 0.7029]], "relaxed_in": "r²SCAN", "starting_structure": "a guess, made by putting other elements into another crystal's structure, and relaxing or resizing it with learned potentials"}, "values": {"mean_charges_e": {"Cs": 0.89, "Pa": 2.96, "Si": 3.32, "O": -1.51}, "charges_of_unlike_sites_e": {"Pa1": 3.01, "Pa2": 2.94, "O1": -1.26, "O2": -1.23, "O3": -1.71, "O4": -1.55, "O5": -1.54, "O6": -1.55}, "mean_basin_volumes_Å3": {"Cs": 36.4, "Pa": 16.6, "Si": 2.8, "O": 17.5}}, "ground_state": {"method": "r²SCAN", "program": "our DFT code", "energy_above_hull_meV_per_atom": 0, "magnetic_order": "ferromagnetic", "kind_of_order_is_decided_in_this_method": false}, "notes_on_the_results": {"notes": ["The remaining notes are on the crystal's structure and ground state.", "The ground state's moments on protactinium are the spins alone, without the orbital moments that spin–orbit coupling brings. The real moments on protactinium, and their order, may be quite different, or they may vanish.", "The magnetic order is undecided, since the lowest states are too close to rank with confidence.", "The ground state's Fermi level lies less than 0.1 eV above a gap of about 3.4 eV, with 1 electron between them for every 28 atoms. A functional without exact exchange, or a high symmetry, can spread out a carrier that the real crystal traps. r²SCAN puts the filled 5f levels of protactinium too high and the empty ones too low, which can close a gap, and then makes its magnetic order unreliable. Such salts are usually insulators, so the real crystal may well have a gap."]}, "run_times": {"this_property": ["Our DFT code, r²SCAN single point with Bader charges (28 atoms, 240 k-points, spin-polarised): 3.1 min on 16 vCPUs (Intel Xeon)."]}}